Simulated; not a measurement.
{"formula": "Hf3S4", "space_group": "Cmmm", "property": "orbital make-up of the electronic states", "method": {"name": "r²SCAN, with Löwdin's projections of the states", "program": "our DFT code", "known_error": "In our tests on 61 crystals, our DFT code and VASP agreed within 0.05 eV on a centre and 1 point on a share nine times in ten, but another choice of orbitals often changes a share by 10 to 60% of itself, and typically moves a centre by 0.1 eV, or by 0.3 for an early metal's d and 0.7 for a metal's p."}, "notes": ["Our DFT code projects the states on free atoms' orbitals, made orthogonal by Löwdin's method, and our own script averages over energy, so counts and shares are approximate.", "A shell's centre is the mean energy of the middle 80% of its filled states, over all its element's atoms, and its marks are the means around their 10% and 90% points. Its count includes its share of the bonds, so a formally empty shell has one too.", "Energies are from the Fermi level, and states are counted down to −17 eV. A shell may have gaps between its marks, so its centre is a mean and needn't be a level. Weight in a distant band can pull a mark far out, and the centre too.", "Densities of states are of both spins, and are converged to about 5%, except beside narrow peaks and in dips. Those at the Fermi level are averaged over about 0.1 eV, so beside a steep edge they take in its tail.", "The rest of the states lies in shells that aren't named, such as most elements' outer s, or in no orbital, as between the atoms. Most metals' empty p shells aren't projected on, so their neighbours' counts and shares take in part of that weight.", "These states are calculated without spin–orbit coupling, which would split Hf 5d."], "structure": {"cell": {"a": 7.283, "b": 10.06, "c": 3.613}, "sites": [["Hf", "2a", 0, 0, 0], ["Hf", "4f", 0.25, 0.25, 0.5], ["S", "4h", 0.2529, 0, 0.5], ["S", "4i", 0, 0.2605, 0]], "relaxed_in": "r²SCAN", "starting_structure": "a guess, made by putting other elements into another crystal's structure, and relaxing or resizing it with learned potentials"}, "values": {"filled_shells": {"Hf 5d": {"electrons_per_atom": 3.1, "centre_eV": null, "lower_mark_eV": null, "upper_mark_eV": -0.4}, "S 3p": {"electrons_per_atom": 4.5, "centre_eV": -5.55, "lower_mark_eV": -7.4, "upper_mark_eV": -3.7}}, "states_at_the_fermi_level_per_eV_per_atom": 0.4, "mean_states_per_eV_per_atom_in_ranges_from_the_fermi_level": {"−1.5 to 0 eV": 0.3, "−0.3 to 0 eV": 0.41, "0 to 0.3 eV": 0.42, "0 to 1.5 eV": 0.58}, "shares_at_the_fermi_level_percent": {"Hf 5d": 81, "S 3p": 12, "the rest": 7}, "states_at_the_fermi_level_per_eV_per_atom_of_its_element": {"Hf 5d": 0.75, "S 3p": 0.084}}, "ground_state": {"method": "r²SCAN", "program": "our DFT code", "energy_above_hull_meV_per_atom": 99, "magnetic_order": "none"}, "notes_on_the_results": {"notes": ["Part of Hf 5d lies far down, among the s bands, which pull its lower mark down to −11.9 eV, and can pull its centre too, which comes out at −4.53 eV, so neither is given as a value.", "Within 1.5 eV of the Fermi level the density of states, per eV and atom and averaged over about 0.1 eV, is highest (0.90) at +1.45 eV. Within 1.5 eV of the Fermi level it is lowest (0.17) at the lower end of that range."]}, "run_times": {"this_property": ["Our DFT code, r²SCAN single point with density of states (7 atoms, 360 k-points, 2,178-point k-mesh for the density of states): 17 s on 16 vCPUs (AMD EPYC)."]}}